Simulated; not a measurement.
{"formula": "Y6Mg23Sn", "space_group": "Fm-3m", "property": "Bader charges", "method": {"name": "r²SCAN, with Bader's analysis of the density", "program": "our DFT code", "known_error": "In our tests on over 100 crystals, our DFT code's and VASP's mean charges of an element differed by 0.01 e in the median, and by about 0.3 e at most, in perchlorates, where our DFT code's match a calculation with all the electrons."}, "notes": ["Sites are numbered by element in the order of the structure's list, and are given only where an element's atoms differ by 0.05 e or more.", "A Bader charge is not an oxidation state: in a salt it's usually smaller, and in an alloy it also counts how the atoms share the space.", "Our own script averages the atoms' charges, and gives any maximum of the density on a bond between two like atoms of a non-metal or metalloid to those atoms.", "Electrons between the atoms, as in an electride, count as an atom's unless the density has a maximum there.", "The values leave out spin–orbit coupling."], "structure": {"cell": {"a": 14.36}, "sites": [["Y", "24e", 0.2887, 0, 0], ["Mg", "4a", 0, 0, 0], ["Mg", "24d", 0, 0.25, 0.25], ["Mg", "32f", 0.1221, 0.1221, 0.1221], ["Mg", "32f", 0.3327, 0.3327, 0.3327], ["Sn", "4b", 0.5, 0.5, 0.5]], "relaxed_in": "r²SCAN", "starting_structure": "a guess, made by putting other elements into another crystal's structure, and relaxing or resizing it with learned potentials"}, "values": {"mean_charges_e": {"Y": 1.33, "Mg": -0.25, "Sn": -2.26}, "charges_of_unlike_sites_e": {"Mg1": -0.05, "Mg2": 0.2, "Mg3": 0.35, "Mg4": -1.21}, "mean_basin_volumes_Å3": {"Y": 21.6, "Mg": 24.6, "Sn": 44.4}}, "ground_state": {"method": "r²SCAN", "program": "our DFT code", "energy_above_hull_meV_per_atom": 0, "magnetic_order": "none"}, "run_times": {"this_property": ["Our DFT code, r²SCAN single point with Bader charges (30 atoms, 5×5×5 k-mesh): 30 s on 16 vCPUs (Intel Xeon)."]}}